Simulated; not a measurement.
{"series": "The size of an interstitial Co in crystals with a gap, at the charge +1", "what_changes": "the host", "about": "These values are gathered from the members' own records, and the series may have further members that aren't given here. A pair of members is compared in the methods that have both. The methods disagree on it if two put it in opposite orders, each by more than any stated margin, and it's otherwise too close to tell if one is within that margin. Signs are counted likewise. A percentage is null where the mean size is within the margin. Agreement between methods doesn't show that they're right.", "quantities": [{"quantity": "the relaxation volume with the Fermi level tied to the conduction band's edge, in Å³", "methods_and_checks": ["Plane-wave PAW DFT, from supercells' stresses, with each method on its own lattice. Against measurements, and as a share of their mean size, HSE06 missed the volumes of 12 dopants in Si, Ge, GaAs and diamond by 20% on average, the pressure shifts of 16 levels in Si, Ge, GaAs and InP by 19%, and the traceless dipoles of 6 defects in Si and diamond by 26%, with every clear sign right. Most of those levels' shifts are largely the band's own. No other host was checked, and so no oxide or nitride."], "members": [{"member": "4H-SiC", "HSE06": 8.2, "DD-r²SCAN": 8.5, "r²SCAN": 8.4}, {"member": "SiGe ordered as zinc blende", "HSE06": 3.0, "DD-r²SCAN": 2.5, "r²SCAN": 1.9}, {"member": "germanium", "note": "This volume may depend on the supercell."}, {"member": "monoclinic HfO2", "HSE06": 6.1, "DD-r²SCAN": 7.3, "r²SCAN": 7.2}, {"member": "silicon", "HSE06": 1.6, "DD-r²SCAN": 0.9, "r²SCAN": 0.0}, {"member": "wurtzite GaN", "HSE06": 15.8, "DD-r²SCAN": 15.6, "r²SCAN": 15.9}, {"member": "zinc-blende GaAs", "HSE06": 25.8, "DD-r²SCAN": 25.1, "r²SCAN": 24.4}, {"member": "α-Al2O3", "HSE06": 18.4, "DD-r²SCAN": 17.9, "r²SCAN": 18.4}]}]}